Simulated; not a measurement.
{"series": "The ideal strength of zinc-blende GaAs in shear on (1 1 1) along [1 1 -2], by pressure", "what_changes": "the hydrostatic pressure", "about": "These values are gathered from the members' own records, and the series may have further members that aren't given here. A pair of members is compared in the methods that have both. The methods disagree on it if two put it in opposite orders, each by more than any stated margin, and it's otherwise too close to tell if one is within that margin. Signs are counted likewise. A percentage is null where the mean size is within the margin. Agreement between methods doesn't show that they're right.", "quantities": [{"quantity": "the peak stress, in GPa", "methods_and_checks": [{"for": ["-2 GPa", "4 GPa", "8 GPa"], "about": "The ideal strength is the first peak of the true stress against the engineering strain, along a path that keeps the cell's periodicity and the symmetry that the load leaves. It is an upper bound for a crystal with no defects, and real ones usually fail far below it. Each functional followed its own path in VASP 6.6.1 (a patched build), but any value of HSE06's is an estimate from a single point. Values of this sort haven't been checked against measurements."}, {"for": ["0 GPa"], "about": "The ideal strength is the first peak of the true stress against the engineering strain, along a path that keeps the cell's periodicity and the symmetry that the load leaves. It is an upper bound for a crystal with no defects, and real ones usually fail far below it. Each functional followed its own path in VASP 6.6.1 (a patched build), but any value of HSE06's is an estimate from a single point. On the cases calculated so far, the main method missed its check against published measurements, most of them taken from abstracts or at second hand: a crystal's lowest limit in shear differed from the stress at an indenter's first pop-in by 38% (1.9 GPa) at the median of 22 crystals, and was the higher in 12, and the order was right in 83% of the pairs whose measurements differ by over 30%."}], "members": [{"member": "-2 GPa", "note": "HSE06's estimate is rough, since on its coarser k-mesh the same estimate of r²SCAN's own stress is 8% off. The peak is far out, so a distortion that the path forbids may well set in much earlier.", "r2SCAN": 6.57, "PBEsol": 5.24, "RPBE": 5.41, "HSE06": 6.71}, {"member": "0 GPa", "note": "HSE06's estimate is rough, since on its coarser k-mesh the same estimate of r²SCAN's own stress is 10% off.", "r2SCAN": 6.37, "PBEsol": 5.03, "RPBE": 5.26, "HSE06": 7.05}, {"member": "4 GPa", "note": "HSE06's estimate is rough, since on its coarser k-mesh the same estimate of r²SCAN's own stress is 5% off.", "r2SCAN": 5.92, "PBEsol": 4.57, "RPBE": 4.9, "HSE06": 6.19}, {"member": "8 GPa", "note": "HSE06's estimate is rough, since on its coarser k-mesh the same estimate of r²SCAN's own stress is 6% off.", "r2SCAN": 5.42, "PBEsol": 4.15, "RPBE": 4.48, "HSE06": 5.67}], "agreement": {"margin": 0.2, "all methods": {"on_each_member's_sign": {"agree": 4, "disagree": 0}, "on_each_pair's_order": {"agree": 5, "disagree": 1}}, "PBEsol against r2SCAN": {"on_each_member's_sign": {"agree": 4, "disagree": 0}, "on_each_pair's_order": {"agree": 5, "disagree": 0, "too_close_to_tell": 1}, "mean_difference": -1.32, "mean_absolute_difference_as_percent_of_the_mean_size": 21.8, "mean_absolute_difference_in_changes_between_members_as_percent_of_their_mean_size": 6.4}, "RPBE against r2SCAN": {"on_each_member's_sign": {"agree": 4, "disagree": 0}, "on_each_pair's_order": {"agree": 5, "disagree": 0, "too_close_to_tell": 1}, "mean_difference": -1.06, "mean_absolute_difference_as_percent_of_the_mean_size": 17.4, "mean_absolute_difference_in_changes_between_members_as_percent_of_their_mean_size": 19.2}, "HSE06 against r2SCAN": {"on_each_member's_sign": {"agree": 4, "disagree": 0}, "on_each_pair's_order": {"agree": 5, "disagree": 0, "too_close_to_tell": 1}, "mean_difference": 0.335, "mean_absolute_difference_as_percent_of_the_mean_size": 5.5, "mean_absolute_difference_in_changes_between_members_as_percent_of_their_mean_size": 42.1}}}, {"quantity": "the strain at the peak, in per cent", "methods_and_checks": [{"for": ["-2 GPa", "4 GPa", "8 GPa"], "about": "The ideal strength is the first peak of the true stress against the engineering strain, along a path that keeps the cell's periodicity and the symmetry that the load leaves. It is an upper bound for a crystal with no defects, and real ones usually fail far below it. Each functional followed its own path in VASP 6.6.1 (a patched build), but any value of HSE06's is an estimate from a single point. Values of this sort haven't been checked against measurements."}, {"for": ["0 GPa"], "about": "The ideal strength is the first peak of the true stress against the engineering strain, along a path that keeps the cell's periodicity and the symmetry that the load leaves. It is an upper bound for a crystal with no defects, and real ones usually fail far below it. Each functional followed its own path in VASP 6.6.1 (a patched build), but any value of HSE06's is an estimate from a single point. On the cases calculated so far, the main method missed its check against published measurements, most of them taken from abstracts or at second hand: a crystal's lowest limit in shear differed from the stress at an indenter's first pop-in by 38% (1.9 GPa) at the median of 22 crystals, and was the higher in 12, and the order was right in 83% of the pairs whose measurements differ by over 30%."}], "members": [{"member": "-2 GPa", "note": "HSE06's estimate is rough, since on its coarser k-mesh the same estimate of r²SCAN's own stress is 8% off. The peak is far out, so a distortion that the path forbids may well set in much earlier.", "r2SCAN": 42.0, "PBEsol": 31.5, "RPBE": 35.0}, {"member": "0 GPa", "note": "HSE06's estimate is rough, since on its coarser k-mesh the same estimate of r²SCAN's own stress is 10% off.", "r2SCAN": 35.0, "PBEsol": 28.0, "RPBE": 31.5}, {"member": "4 GPa", "note": "HSE06's estimate is rough, since on its coarser k-mesh the same estimate of r²SCAN's own stress is 5% off.", "r2SCAN": 31.5, "PBEsol": 24.5, "RPBE": 28.0}, {"member": "8 GPa", "note": "HSE06's estimate is rough, since on its coarser k-mesh the same estimate of r²SCAN's own stress is 6% off.", "r2SCAN": 28.0, "PBEsol": 21.0, "RPBE": 24.5}], "agreement": {"margin": 2.0, "all methods": {"on_each_member's_sign": {"agree": 4, "disagree": 0}, "on_each_pair's_order": {"agree": 6, "disagree": 0}}, "PBEsol against r2SCAN": {"on_each_member's_sign": {"agree": 4, "disagree": 0}, "on_each_pair's_order": {"agree": 6, "disagree": 0}, "mean_difference": -7.88, "mean_absolute_difference_as_percent_of_the_mean_size": 23.1, "mean_absolute_difference_in_changes_between_members_as_percent_of_their_mean_size": 23.1}, "RPBE against r2SCAN": {"on_each_member's_sign": {"agree": 4, "disagree": 0}, "on_each_pair's_order": {"agree": 6, "disagree": 0}, "mean_difference": -4.38, "mean_absolute_difference_as_percent_of_the_mean_size": 12.8, "mean_absolute_difference_in_changes_between_members_as_percent_of_their_mean_size": 23.1}}}]}